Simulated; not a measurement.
{"formula": "Y5TiP6", "space_group": "C2/m", "property": "orbital make-up of the electronic states", "method": {"name": "r²SCAN, with Löwdin's projections of the states", "program": "our DFT code", "known_error": "In our tests on 61 crystals, our DFT code and VASP agreed within 0.05 eV on a centre and 1 point on a share nine times in ten, but another choice of orbitals often changes a share by 10 to 60% of itself, and typically moves a centre by 0.1 eV, or by 0.3 for an early metal's d and 0.7 for a metal's p."}, "notes": ["Our DFT code projects the states on free atoms' orbitals, made orthogonal by Löwdin's method, and our own script averages over energy, so counts and shares are approximate.", "A shell's centre is the mean energy of the middle 80% of its filled states, over all its element's atoms, and its marks are the means around their 10% and 90% points. Its count includes its share of the bonds, so a formally empty shell has one too.", "Energies are from the Fermi level, and states are counted down to −17 eV. A shell may have gaps between its marks, so its centre is a mean and needn't be a level. Weight in a distant band can pull a mark far out, and the centre too.", "Densities of states are of both spins, and are converged to about 5%, except beside narrow peaks and in dips. Those at the Fermi level are averaged over about 0.1 eV, so beside a steep edge they take in its tail.", "The rest of the states lies in shells that aren't named, such as most elements' outer s, or in no orbital, as between the atoms. Most metals' empty p shells aren't projected on, so their neighbours' counts and shares take in part of that weight.", "The d shell of Y is wide enough to take in part of the neighbours' states, so its weight in the filled states and at the Fermi level can be too high."], "structure": {"cell": {"a": 6.814, "b": 11.795, "c": 6.812, "beta": 109.55}, "sites": [["Y", "2a", 0, 0, 0], ["Y", "4g", 0, 0.3301, 0], ["Y", "4h", 0, 0.1657, 0.5], ["Ti", "2d", 0, 0.5, 0.5], ["P", "4i", 0.2645, 0, 0.7408], ["P", "8j", 0.2376, 0.3416, 0.7385]], "relaxed_in": "r²SCAN", "starting_structure": "a guess, made by putting other elements into a known structure and scaling its cell"}, "values": {"filled_shells": {"Y 4d": {"electrons_per_atom": 2.0, "centre_eV": null, "lower_mark_eV": null, "upper_mark_eV": -1.4}, "Ti 3d": {"electrons_per_atom": 2.7, "centre_eV": -2.68, "lower_mark_eV": -5.5, "upper_mark_eV": -0.8}, "P 3p": {"electrons_per_atom": 4.0, "centre_eV": -2.84, "lower_mark_eV": -4.2, "upper_mark_eV": -1.6}}, "states_at_the_fermi_level_per_eV_per_atom": 0.22, "mean_states_per_eV_per_atom_in_ranges_from_the_fermi_level": {"−1.5 to 0 eV": 0.17, "−0.3 to 0 eV": 0.16, "0 to 0.3 eV": 0.32, "0 to 1.5 eV": 0.54}, "shares_at_the_fermi_level_percent": {"Y 4d": 40, "Ti 3d": 38, "P 3p": 17, "the rest": 5}, "states_at_the_fermi_level_per_eV_per_atom_of_its_element": {"Y 4d": 0.21, "Ti 3d": 0.98, "P 3p": 0.075}}, "ground_state": {"method": "r²SCAN", "program": "our DFT code", "energy_above_hull_meV_per_atom": 73, "magnetic_order": "none"}, "notes_on_the_results": {"notes": ["Part of Y 4d lies far down, among the s bands, which pull its lower mark down to −9.6 eV, and can pull its centre too, which comes out at −3.41 eV, so neither is given as a value.", "Within 1.5 eV of the Fermi level the density of states, per eV and atom and averaged over about 0.1 eV, is highest (1.21) at +1.35 eV. Within 1.5 eV of the Fermi level it is lowest (0.062) at +0.95 eV."]}, "run_times": {"this_property": ["Our DFT code, r²SCAN single point with density of states (12 atoms, 294 k-points, 1,440-point k-mesh for the density of states): 52 s on 16 vCPUs (AMD EPYC)."]}}